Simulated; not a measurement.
{"property": "nucleation of a metal on a surface: a small cluster, flat against heaped", "metal": "Mo", "atoms": 4, "substrate": "bare TiN(100)", "series": ["Mo clusters on bare TiN(100), by the number of atoms", "Clusters of 4 atoms on bare TiN(100), by the metal", "Clusters of 4 Mo atoms, by the substrate"], "slab": "The slab was cut from the bulk crystal, with 4 atomic layers. The lowest 2 are held at the bulk's places. Its cell has 104 atoms. ", "method": "Plane-wave PAW DFT, with a dipole correction, a 3×3 k-mesh and 0.15 eV of Gaussian smearing, from which the energies are extrapolated to none. r²SCAN+rVV10 (cutoff 510 eV) chose the structures. RPBE (510 eV) and PBEsol (510 eV) relaxed those again wherever they give a value, with no wider search. All are on r²SCAN+rVV10's lattice. In the DFT code each final energy had a search for lower electronic states with collinear spins, which doesn't try every magnetic order. There is no spin–orbit, zero-point or thermal term, and no vibrations were calculated. The free atom is in each method's lowest state, which needn't be the real atom's.", "search": "The learned potentials PET-MAD-S v1.6.0 and PET-OMat-S v1.0.0 (with D3) and a third one relaxed 470 random, grown and altered starts, and any that split or came within 4.3 Å of its periodic image was dropped. r²SCAN+rVV10 at 450 eV on a 2×2 k-mesh shifted off Γ began to relax 16 of their low structures, and went on with 8, of which 4 had the full settings. A potential also chose some of the relaxations' steps, but every structure here ends on DFT's own forces (at most 0.06 eV/Å, or 0.08 in the other relaxed methods).", "definitions": "A cluster is heaped if an atom sits on top of others, or stands over 1.2 Å above one and clearly further from the slab, so an upright one counts. Any other is called flat, and can be tilted, puckered or even three-dimensional. Either may be a saddle. One under which a bond of the slab has parted counts apart, as reacted. Reactions, alloying and defects weren't searched for. But for their difference, the energies are of the lower of flat and heaped, and a positive binding is a gain.", "known_errors": "This method missed our own marks against measurements. In r²SCAN+rVV10, dimers' binding on metals had a median error of 47% (0.09 eV; always guessing the measured median gives 34%), too strong in 6 of 14, with the right sign in 10 of 11 changes over 0.1 eV. Lone atoms' binding, nearly all on metals, had a median error of 26% (0.53 eV; always guessing the measured median gives 15%), too strong in 21 of 26, with the right sign in 48 of 62 changes over 0.1 eV. Whether the flat cluster of six is the lower gave the observed wetting in 50 of 59 pairs, and wrongly said 'wets' in 9 and 'does not wet' in 0, while guessing that metals alone are wetted gets 50. No nitride, silica or passivated face was among these. A search of twice the effort from another seed, on 25 random pairs of this sort, ended over 0.1 eV lower for 8 of 129 structures and as much higher for 1 (by at most 1.2 eV, or 11% of that one's binding against free atoms). It found 6 forms that the first hadn't, and missed 3. With a denser mesh (and a metal one layer thicker) or a wider sheet, the binding per atom of 12 clusters of four against free atoms moved by at most 0.09 eV (2%). Heaped less flat moved by at most 0.11 eV (10% of its mean size), but for one case whose new search missed the lowest heap, by 2.0 eV.", "energies_eV": {"heaped less flat, for the whole cluster (positive if flat is lower)": {"r²SCAN+rVV10": 2.38, "RPBE": 1.89}, "binding per atom, against lone adatoms": {"r²SCAN+rVV10": 1.96, "RPBE": 2.01, "PBEsol": 2.25}, "binding of the last atom, against a lone adatom": {"r²SCAN+rVV10": 3.46, "RPBE": 3.41, "PBEsol": 3.83}, "energy per atom over the bulk metal": {"r²SCAN+rVV10": 2.03, "RPBE": 1.95, "PBEsol": 1.97}, "binding per atom, against free atoms": {"r²SCAN+rVV10": 3.95, "RPBE": 3.7, "PBEsol": 5.14}, "binding against two clusters, of 2 and 2 atoms": {"r²SCAN+rVV10": 3.25, "RPBE": 2.91, "PBEsol": 3.32}}, "agreement_on_the_sign": {"heaped less flat, for the whole cluster (positive if flat is lower)": "all 2 methods agree", "binding per atom, against lone adatoms": "all 3 methods agree"}, "changes_of_form": ["In PBEsol the heaped cluster became flat."], "structures_in_r²SCAN+rVV10": {"surface_cell_ang": [[10.77, 0.0], [0.0, 10.77]], "flat": {"shape": "planar", "raised_atoms": 0, "distances_between_neighbours_ang": [2.41, 2.41, 2.41, 2.42, 3.13], "each_atom's_nearest_in_the_slab_ang": ["N 1.99", "N 2.05", "N 2.05", "N 1.99"], "heights_over_the_clean_slab's_highest_atom_but_H_ang": [1.87, 1.94, 1.94, 1.88], "largest_move_of_a_slab_atom_but_H_ang": 0.14, "bader_charge_e": 0.23, "atoms'_Hirshfeld_moments_muB": [0.5, 0.9, 0.9, 0.5], "moment_of_the_cell_muB": 3.1, "work_function_eV": 3.73, "binding_within_the_cluster_lifted_off_and_frozen_eV": 6.93, "binding_of_that_frozen_cluster_to_the_slab_eV": 8.88, "distance_to_its_periodic_image_ang": 7.2, "atoms_from_its_middle_ang": ["Mo 1.80 0.36 -0.04", "Mo 0.30 -1.54 0.04", "Mo -0.31 1.54 0.04", "Mo -1.80 -0.36 -0.03"], "nearest_slab_atoms_ang": ["N 2.09 0.42 -2.01", "N -2.10 -0.42 -2.00", "N 0.41 -2.08 -1.94", "N -0.42 2.08 -1.94", "Ti 0.00 0.00 -2.04", "Ti 1.72 2.58 -1.97", "Ti 2.58 -1.72 -1.97", "Ti -1.72 -2.58 -1.97", "Ti -2.58 1.72 -1.97", "Ti 4.20 0.85 -2.03", "Ti -4.21 -0.85 -2.04", "Ti 0.84 -4.19 -2.01", "Ti -0.85 4.19 -2.01"]}, "heaped": {"shape": "three-dimensional", "raised_atoms": 1, "distances_between_neighbours_ang": [2.36, 2.36, 2.36, 2.36, 2.89, 3.01], "each_atom's_nearest_in_the_slab_ang": ["N 2.00", "N 2.17", "N 2.17", "Ti 3.93"], "heights_over_the_clean_slab's_highest_atom_but_H_ang": [1.92, 2.04, 2.04, 3.86], "largest_move_of_a_slab_atom_but_H_ang": 0.16, "bader_charge_e": 0.2, "atoms'_Hirshfeld_moments_muB": [0.5, -0.4, -0.4, 1.6], "moment_of_the_cell_muB": 1.5, "work_function_eV": 3.48, "binding_within_the_cluster_lifted_off_and_frozen_eV": 6.91, "binding_of_that_frozen_cluster_to_the_slab_eV": 6.52, "distance_to_its_periodic_image_ang": 8.0, "atoms_from_its_middle_ang": ["Mo -0.30 1.48 -0.54", "Mo -1.35 -0.63 -0.43", "Mo 1.48 -0.07 -0.42", "Mo 0.16 -0.78 1.39"], "nearest_slab_atoms_ang": ["N -0.33 1.66 -2.53", "N -2.01 -0.90 -2.48", "N 2.20 -0.07 -2.48", "Ti 0.10 -0.51 -2.53", "Ti 1.83 2.12 -2.52", "Ti -2.50 1.26 -2.52", "Ti -0.75 3.75 -2.58", "Ti -1.55 -3.01 -2.58", "Ti 2.60 -2.18 -2.58"]}}, "lone_adatom": {"binding_against_the_free_atom_eV": {"r²SCAN+rVV10": 1.99, "RPBE": 1.69, "PBEsol": 2.89}, "in_r²SCAN+rVV10": {"each_atom's_nearest_in_the_slab_ang": ["N 1.91"], "heights_over_the_clean_slab's_highest_atom_but_H_ang": [1.76], "largest_move_of_a_slab_atom_but_H_ang": 0.15, "bader_charge_e": -0.14, "atoms'_Hirshfeld_moments_muB": [1.7], "moment_of_the_cell_muB": 0.9, "work_function_eV": 2.79}}, "free_atom's_unpaired_electrons": {"r²SCAN+rVV10": 6.0, "RPBE": 6.0, "PBEsol": 6.0}, "bulk_metal_cohesive_energy_eV": {"r²SCAN+rVV10": 5.99, "RPBE": 5.65, "PBEsol": 7.12}, "clean_slab_in_r²SCAN+rVV10": {"work_function_eV": 2.77}, "other_runs": "Those of the lone adatom, the clean slab and the other references are in this pair's record of two atoms, and each smaller cluster's in its own.", "run_times": ["relaxations with a learned potential, and not DFT, 5 runs (108 atoms): 1 to 19 s each on one shared H100.", "search for a cluster's structures on the learned potential PET-MAD-S v1.6.0 (108 atoms): 311 s on 8 vCPUs (Intel Xeon).", "search for a cluster's structures on the learned potential PET-OMat-S v1.0.0 (108 atoms): 571 s on 8 vCPUs (AMD EPYC).", "r²SCAN+rVV10 points of a first look at a cluster, in the DFT code, 8 runs (108 atoms): 145 to 279 s each on 16 vCPUs (AMD EPYC).", "r²SCAN+rVV10 points of a first look at a cluster (first steps chosen on PET-MAD-S v1.6.0, corrected to them), in the DFT code, 4 runs (108 atoms): 212 to 263 s each on 16 vCPUs (AMD EPYC).", "r²SCAN+rVV10 points of a first look at a cluster (first steps chosen on PET-OMat-S v1.0.0, corrected to them), in the DFT code, 4 runs (108 atoms): 127 to 412 s each on 16 vCPUs (AMD EPYC).", "r²SCAN+rVV10 points that relax a cluster (first steps chosen on PET-OMat-S v1.0.0, corrected to them), in the DFT code, 2 runs (108 atoms): 187 to 599 s each on 16 vCPUs (AMD EPYC).", "r²SCAN+rVV10 points that relax a cluster (first steps chosen on PET-MAD-S v1.6.0, corrected to them), in the DFT code (108 atoms): 233 s on 16 vCPUs (AMD EPYC).", "r²SCAN+rVV10 points that relax a cluster, with the search for lower states (first steps chosen on PET-OMat-S v1.0.0, corrected to them), in the DFT code (108 atoms): 856 s on 32 vCPUs (AMD EPYC).", "r²SCAN+rVV10 points that relax a cluster, with the search for lower states (first steps chosen on PET-MAD-S v1.6.0, corrected to them), in the DFT code (108 atoms): 1,290 s on 32 vCPUs (AMD EPYC).", "r²SCAN+rVV10 points that relax a cluster, with the search for lower states, in the DFT code, 2 runs (108 atoms): 892 to 909 s each on 32 vCPUs (AMD EPYC).", "RPBE points that relax a cluster, with the search for lower states (first steps chosen on PET-OMat-S v1.0.0, corrected to them), in the DFT code (108 atoms): 930 s on 32 vCPUs (AMD EPYC).", "PBEsol points that relax a cluster, with the search for lower states (first steps chosen on PET-OMat-S v1.0.0, corrected to them), in the DFT code (108 atoms): 470 s on 32 vCPUs (AMD EPYC).", "r²SCAN+rVV10 single points of a cluster lifted off its slab, with the search for lower states, in the DFT code, 2 runs (4 atoms): 197 to 275 s each on 8 vCPUs (AMD EPYC).", "RPBE points that relax a cluster, with the search for lower states, in the DFT code (108 atoms): 415 s on 32 vCPUs (AMD EPYC).", "PBEsol points that relax a cluster, with the search for lower states, in the DFT code, 2 runs (108 atoms): 311 to 1,262 s each on 32 vCPUs (AMD EPYC)."]}